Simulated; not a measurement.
{"series": "On α-AlF₃(01-12) with one added AlF₃ unit, one Al atom takes one THF after another", "what_changes": "their number", "about": "These values are gathered from the members' own records, and the series may have further members that aren't given here. A pair of members is compared in the methods that have both. The methods disagree on it if two put it in opposite orders, each by more than any stated margin, and it's otherwise too close to tell if one is within that margin. Signs are counted likewise. A percentage is null where the mean size is within the margin. Agreement between methods doesn't show that they're right.", "quantities": [{"quantity": "the energy to take up the last ligand, in eV", "methods_and_checks": ["A model of a step in thermal atomic layer etching. Materials and reagents are varied systematically, so this pair needn't be a known or workable etch. Each value is the energy of its equation's right side less the left, so a large positive one is a very unfavourable step. What isn't in square brackets is a gas. Each gas is the one written molecule, though some would condense or form dimers, as those of Al and Ga do strongly. Plane-wave PAW DFT, with no zero-point terms. Learned potentials proposed the structures, r²SCAN+rVV10 converged them, and any other method is a single point on those. RPBE has no dispersion term, so can put a state that dispersion binds, as it does a large adsorbed molecule, far too high. This sort of step hasn't been checked against measurements on surfaces. With two or more ligands on the atom, one search alone can miss a far lower form. "], "members": [{"member": "1", "note": "[surface] + THF → [Al with 1 THF]. With 1 THF, 1 of the surface's own F has gone to a new site, and that state's energy includes this, on which the methods can differ much. THF is tetrahydrofuran. By a learned potential, the surface with 1 THF on its Al atom is metastable by about 0.8 eV.", "r²SCAN+rVV10": -1.16, "HSE06-D3(BJ)": -0.97, "rev-vdW-DF2": -1.05, "RPBE": -0.28, "ωB97M-V": -1.18}, {"member": "2", "note": "[Al with 1 THF] + THF → [Al with 2 THF]. With 1 THF, 1 of the surface's own F has gone to a new site, and that state's energy includes this, on which the methods can differ much. THF is tetrahydrofuran. By a learned potential, the surface with 2 THF on its Al atom is metastable by about 1.2 eV.", "r²SCAN+rVV10": -1.63, "HSE06-D3(BJ)": -1.59, "rev-vdW-DF2": -1.5, "RPBE": -0.82, "ωB97M-V": -1.63}], "agreement": {"margin": 0.03, "all methods but RPBE": {"on_each_member's_sign": {"agree": 2, "disagree": 0}, "on_each_pair's_order": {"agree": 1, "disagree": 0}}, "all methods": {"on_each_member's_sign": {"agree": 2, "disagree": 0}, "on_each_pair's_order": {"agree": 1, "disagree": 0}}, "HSE06-D3(BJ) against r²SCAN+rVV10": {"on_each_member's_sign": {"agree": 2, "disagree": 0}, "on_each_pair's_order": {"agree": 1, "disagree": 0}, "mean_difference": 0.115, "mean_absolute_difference_as_percent_of_the_mean_size": 8.2, "mean_absolute_difference_in_changes_between_members_as_percent_of_their_mean_size": 31.9}, "rev-vdW-DF2 against r²SCAN+rVV10": {"on_each_member's_sign": {"agree": 2, "disagree": 0}, "on_each_pair's_order": {"agree": 1, "disagree": 0}, "mean_difference": 0.12, "mean_absolute_difference_as_percent_of_the_mean_size": 8.6, "mean_absolute_difference_in_changes_between_members_as_percent_of_their_mean_size": 4.3}, "ωB97M-V against r²SCAN+rVV10": {"on_each_member's_sign": {"agree": 2, "disagree": 0}, "on_each_pair's_order": {"agree": 1, "disagree": 0}, "mean_difference": -0.01, "mean_absolute_difference_as_percent_of_the_mean_size": 0.7, "mean_absolute_difference_in_changes_between_members_as_percent_of_their_mean_size": 4.3}, "RPBE against r²SCAN+rVV10": {"on_each_member's_sign": {"agree": 2, "disagree": 0}, "on_each_pair's_order": {"agree": 1, "disagree": 0}, "mean_difference": 0.845, "mean_absolute_difference_as_percent_of_the_mean_size": 60.6, "mean_absolute_difference_in_changes_between_members_as_percent_of_their_mean_size": 14.9}}}, {"quantity": "the energy for the atom to leave with its ligands, in eV", "methods_and_checks": ["A model of a step in thermal atomic layer etching. Materials and reagents are varied systematically, so this pair needn't be a known or workable etch. Each value is the energy of its equation's right side less the left, so a large positive one is a very unfavourable step. What isn't in square brackets is a gas. Each gas is the one written molecule, though some would condense or form dimers, as those of Al and Ga do strongly. Plane-wave PAW DFT, with no zero-point terms. Learned potentials proposed the structures, r²SCAN+rVV10 converged them, and any other method is a single point on those. RPBE has no dispersion term, so can put a state that dispersion binds, as it does a large adsorbed molecule, far too high. This sort of step hasn't been checked against measurements on surfaces. With two or more ligands on the atom, one search alone can miss a far lower form. "], "members": [{"member": "1", "note": "[Al with 1 THF] → [vacancy] + AlF₃(THF). With 1 THF, 1 of the surface's own F has gone to a new site, and that state's energy includes this, on which the methods can differ much. By a learned potential, the surface with 1 THF on its Al atom is metastable by about 0.8 eV.", "r²SCAN+rVV10": 2.86, "HSE06-D3(BJ)": 2.48, "rev-vdW-DF2": 2.3, "RPBE": 0.85, "ωB97M-V": 2.75}, {"member": "2", "note": "[Al with 2 THF] → [vacancy] + AlF₃(THF)₂. By a learned potential, the surface with 2 THF on its Al atom is metastable by about 1.2 eV.", "r²SCAN+rVV10": 3.67, "HSE06-D3(BJ)": 3.4, "rev-vdW-DF2": 3.15, "RPBE": 1.5, "ωB97M-V": 3.59}], "agreement": {"margin": 0.03, "all methods but RPBE": {"on_each_member's_sign": {"agree": 2, "disagree": 0}, "on_each_pair's_order": {"agree": 1, "disagree": 0}}, "all methods": {"on_each_member's_sign": {"agree": 2, "disagree": 0}, "on_each_pair's_order": {"agree": 1, "disagree": 0}}, "HSE06-D3(BJ) against r²SCAN+rVV10": {"on_each_member's_sign": {"agree": 2, "disagree": 0}, "on_each_pair's_order": {"agree": 1, "disagree": 0}, "mean_difference": -0.325, "mean_absolute_difference_as_percent_of_the_mean_size": 10.0, "mean_absolute_difference_in_changes_between_members_as_percent_of_their_mean_size": 13.6}, "rev-vdW-DF2 against r²SCAN+rVV10": {"on_each_member's_sign": {"agree": 2, "disagree": 0}, "on_each_pair's_order": {"agree": 1, "disagree": 0}, "mean_difference": -0.54, "mean_absolute_difference_as_percent_of_the_mean_size": 16.5, "mean_absolute_difference_in_changes_between_members_as_percent_of_their_mean_size": 4.9}, "ωB97M-V against r²SCAN+rVV10": {"on_each_member's_sign": {"agree": 2, "disagree": 0}, "on_each_pair's_order": {"agree": 1, "disagree": 0}, "mean_difference": -0.095, "mean_absolute_difference_as_percent_of_the_mean_size": 2.9, "mean_absolute_difference_in_changes_between_members_as_percent_of_their_mean_size": 3.7}, "RPBE against r²SCAN+rVV10": {"on_each_member's_sign": {"agree": 2, "disagree": 0}, "on_each_pair's_order": {"agree": 1, "disagree": 0}, "mean_difference": -2.09, "mean_absolute_difference_as_percent_of_the_mean_size": 64.0, "mean_absolute_difference_in_changes_between_members_as_percent_of_their_mean_size": 19.8}}}, {"quantity": "the energy of the whole removal from this site, in eV", "methods_and_checks": ["A model of a step in thermal atomic layer etching. Materials and reagents are varied systematically, so this pair needn't be a known or workable etch. Each value is the energy of its equation's right side less the left, so a large positive one is a very unfavourable step. What isn't in square brackets is a gas. Each gas is the one written molecule, though some would condense or form dimers, as those of Al and Ga do strongly. Plane-wave PAW DFT, with no zero-point terms. Learned potentials proposed the structures, r²SCAN+rVV10 converged them, and any other method is a single point on those. RPBE has no dispersion term, so can put a state that dispersion binds, as it does a large adsorbed molecule, far too high. This sort of step hasn't been checked against measurements on surfaces. With two or more ligands on the atom, one search alone can miss a far lower form. "], "members": [{"member": "1", "note": "[surface] + THF → [vacancy] + AlF₃(THF).", "r²SCAN+rVV10": 1.7, "HSE06-D3(BJ)": 1.51, "rev-vdW-DF2": 1.25, "RPBE": 0.57, "ωB97M-V": 1.57}, {"member": "2", "note": "[surface] + 2 THF → [vacancy] + AlF₃(THF)₂.", "r²SCAN+rVV10": 0.88, "HSE06-D3(BJ)": 0.84, "rev-vdW-DF2": 0.59, "RPBE": 0.41, "ωB97M-V": 0.78}], "agreement": {"margin": 0.03, "all methods but RPBE": {"on_each_member's_sign": {"agree": 2, "disagree": 0}, "on_each_pair's_order": {"agree": 1, "disagree": 0}}, "all methods": {"on_each_member's_sign": {"agree": 2, "disagree": 0}, "on_each_pair's_order": {"agree": 1, "disagree": 0}}, "HSE06-D3(BJ) against r²SCAN+rVV10": {"on_each_member's_sign": {"agree": 2, "disagree": 0}, "on_each_pair's_order": {"agree": 1, "disagree": 0}, "mean_difference": -0.115, "mean_absolute_difference_as_percent_of_the_mean_size": 8.9, "mean_absolute_difference_in_changes_between_members_as_percent_of_their_mean_size": 18.3}, "rev-vdW-DF2 against r²SCAN+rVV10": {"on_each_member's_sign": {"agree": 2, "disagree": 0}, "on_each_pair's_order": {"agree": 1, "disagree": 0}, "mean_difference": -0.37, "mean_absolute_difference_as_percent_of_the_mean_size": 28.7, "mean_absolute_difference_in_changes_between_members_as_percent_of_their_mean_size": 19.5}, "ωB97M-V against r²SCAN+rVV10": {"on_each_member's_sign": {"agree": 2, "disagree": 0}, "on_each_pair's_order": {"agree": 1, "disagree": 0}, "mean_difference": -0.115, "mean_absolute_difference_as_percent_of_the_mean_size": 8.9, "mean_absolute_difference_in_changes_between_members_as_percent_of_their_mean_size": 3.7}, "RPBE against r²SCAN+rVV10": {"on_each_member's_sign": {"agree": 2, "disagree": 0}, "on_each_pair's_order": {"agree": 1, "disagree": 0}, "mean_difference": -0.8, "mean_absolute_difference_as_percent_of_the_mean_size": 62.0, "mean_absolute_difference_in_changes_between_members_as_percent_of_their_mean_size": 80.5}}}, {"quantity": "the energy of the whole removal from the bulk crystal, in eV", "methods_and_checks": ["A model of a step in thermal atomic layer etching. Materials and reagents are varied systematically, so this pair needn't be a known or workable etch. Each value is the energy of its equation's right side less the left, so a large positive one is a very unfavourable step. What isn't in square brackets is a gas. Each gas is the one written molecule, though some would condense or form dimers, as those of Al and Ga do strongly. Plane-wave PAW DFT, with no zero-point terms. Learned potentials proposed the structures, r²SCAN+rVV10 converged them, and any other method is a single point on those. RPBE has no dispersion term, so can put a state that dispersion binds, as it does a large adsorbed molecule, far too high. This sort of step hasn't been checked against measurements on surfaces. With two or more ligands on the atom, one search alone can miss a far lower form. "], "members": [{"member": "1", "note": "[Al's share of the crystal] + THF → AlF₃(THF).", "r²SCAN+rVV10": 1.62, "HSE06-D3(BJ)": 1.45, "rev-vdW-DF2": 1.23, "RPBE": 0.57, "ωB97M-V": 1.51}, {"member": "2", "note": "[Al's share of the crystal] + 2 THF → AlF₃(THF)₂.", "r²SCAN+rVV10": 0.8, "HSE06-D3(BJ)": 0.78, "rev-vdW-DF2": 0.57, "RPBE": 0.4, "ωB97M-V": 0.72}], "agreement": {"margin": 0.03, "all methods but RPBE": {"on_each_member's_sign": {"agree": 2, "disagree": 0}, "on_each_pair's_order": {"agree": 1, "disagree": 0}}, "all methods": {"on_each_member's_sign": {"agree": 2, "disagree": 0}, "on_each_pair's_order": {"agree": 1, "disagree": 0}}, "HSE06-D3(BJ) against r²SCAN+rVV10": {"on_each_member's_sign": {"agree": 2, "disagree": 0}, "on_each_pair's_order": {"agree": 1, "disagree": 0}, "mean_difference": -0.095, "mean_absolute_difference_as_percent_of_the_mean_size": 7.9, "mean_absolute_difference_in_changes_between_members_as_percent_of_their_mean_size": 18.3}, "rev-vdW-DF2 against r²SCAN+rVV10": {"on_each_member's_sign": {"agree": 2, "disagree": 0}, "on_each_pair's_order": {"agree": 1, "disagree": 0}, "mean_difference": -0.31, "mean_absolute_difference_as_percent_of_the_mean_size": 25.6, "mean_absolute_difference_in_changes_between_members_as_percent_of_their_mean_size": 19.5}, "ωB97M-V against r²SCAN+rVV10": {"on_each_member's_sign": {"agree": 2, "disagree": 0}, "on_each_pair's_order": {"agree": 1, "disagree": 0}, "mean_difference": -0.095, "mean_absolute_difference_as_percent_of_the_mean_size": 7.9, "mean_absolute_difference_in_changes_between_members_as_percent_of_their_mean_size": 3.7}, "RPBE against r²SCAN+rVV10": {"on_each_member's_sign": {"agree": 2, "disagree": 0}, "on_each_pair's_order": {"agree": 1, "disagree": 0}, "mean_difference": -0.725, "mean_absolute_difference_as_percent_of_the_mean_size": 59.9, "mean_absolute_difference_in_changes_between_members_as_percent_of_their_mean_size": 79.3}}}]}